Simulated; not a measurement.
{"material": "Ibam SiSe₂(100) on Fddd Ag₂SO₄(001)", "family": "junctions of semiconductors and insulators", "design": {"substrate": "Ag2SO4", "film": "SiSe2", "fit": 1}, "method": "One abrupt interface between two stoichiometric slabs in vacuum, at 0 K, with the film strained to the substrate. Indices are on the axes of each space group's standard setting. Each crystal was relaxed beforehand in r²SCAN+rVV10 in VASP. The learned potential PET-MAD ranked its faces and endings, and with D3 chose the arrangement, and but for magnetic metals and some other magnets set the film's thinning and inner displacements and each slab's far face, which DFT holds as they are. r²SCAN+rVV10 in our DFT code (PAW, 480 eV, dipole correction) relaxed up to 6 Å on each side of the interface, and the same atoms of each slab alone, for up to three pairs of endings. The values are those of the pair with the highest work of separation less the cost of its two cuts, which is the potential's less what the bare slabs gain in DFT. Band edges are those of the unstrained bulk crystals in HSE06, plus any spin–orbit shift from r²SCAN in VASP, lined up by the atoms' potentials in each slab's middle, and followed to the interface along any field there.", "check_against_measurements": {"summary": "The valence offsets were compared with published measurements on 103 pairs, whatever face was measured, and the conduction offsets on 40, many of them derived from measured gaps. They were 0.91 and 0.93 eV off (root mean square). Half of the valence offsets were within 0.38 eV, but 19 missed by over 1 eV, and the worst by 3.9 eV. Sorted afterwards, those with a face that is said to be made neutral by a partly filled plane, or with a warning of a field, did no better than predicting no change, and those with a gap of over 6 eV were about 1.2 eV off. The work and the dipole are unchecked. About a fifth of the library was added after this comparison: most of its magnets, ordered alloys and semimetals, every crystal of over 24 atoms, and those with Pr, Nd or a noble gas.", "properties": {"valence offset": {"bar": "missed, with a mean error in a change of 0.92 eV, against a bar of 0.35 and 1.76 for predicting no change", "least_change_taken_as_resolved": "0.95 eV"}, "conduction offset": {"bar": "missed, with a mean error in a change of 0.70 eV, against a bar of 0.35 and 1.42 for predicting no change", "least_change_taken_as_resolved": "0.95 eV"}}}, "known_limit": "Our DFT code often warns that a k-mesh, which is shifted off Γ, lacks the crystal's symmetry. For 107 bulk crystals with that warning, the HSE06 gaps were within 0.1 eV of VASP's. Its effect on the slabs is untested.", "warnings": ["Nothing tests how far the two crystals would react in time, or whether this interface could be grown. Other faces, endings or oxygen contents can give very different values."], "caution": "Some of these results are doubtful; see the notes after them.", "substrate": {"formula": "Ag2SO4", "space_group": "Fddd", "lattice_lengths_A": [5.774, 10.155, 12.617], "face": "(001)", "cells_in_the_ending": 1, "outer_planes_before_relaxing": "O₂, Ag₂S at 0.9 Å, O₂ at 1.7 Å", "on_the_relaxed_bare_face": "each element's outermost atom lies at a depth of 0.0 Å for O, 0.9 Å for S and 0.9 Å for Ag", "hse06_gap_eV": 3.16, "r2scan_rvv10_gap_without_spin_orbit_coupling_eV": 1.77, "spin_orbit_coupling_included": true, "bare_ionisation_energy_eV": 7.12, "bare_electron_affinity_eV": 3.96}, "film": {"formula": "SiSe2", "space_group": "Ibam", "lattice_lengths_A": [6.008, 9.642, 5.851], "face": "(100)", "cells_in_the_ending": 1, "outer_planes_before_relaxing": "Se₂, Si₂ at 1.3 Å, Se₂ at 2.6 Å", "on_the_relaxed_bare_face": "each element's outermost atom lies at a depth of 0.0 Å for Se and 1.3 Å for Si", "note": "The lattice lengths are the unstrained crystal's, and the bare levels the strained film's.", "hse06_gap_eV": 2.66, "r2scan_rvv10_gap_without_spin_orbit_coupling_eV": 2.04, "spin_orbit_coupling_included": true, "bare_ionisation_energy_eV": 6.2, "bare_electron_affinity_eV": 3.55}, "fit": "1 cell of SiSe₂(100) on 2 of Ag₂SO₄(001), with [001] along [110], in 58.6 Å² and 120 atoms; the film is strained by +4.2% and −0.3% in the plane and −2.4% along its normal", "values": {"valence_offset_eV": 0.15, "conduction_offset_eV": -0.36, "work_of_separation_J_per_m2": 0.44, "shortest_distance_across_A": 2.61, "interface_dipole_eV": -0.77, "alignment": "between types I and II, as the two valence edges are nearly level"}, "standard_errors": {}, "definitions": {"valence_offset_eV": "The film's valence edge less the substrate's.", "conduction_offset_eV": "The film's conduction edge less the substrate's.", "work_of_separation_J_per_m2": "The energy to part the interface into two relaxed slabs, with the film still strained.", "shortest_distance_across_A": "The shortest distance between an atom of the substrate and one of the film.", "interface_dipole_eV": "How far joining raises the film's levels against the substrate's, from where a common vacuum level puts them."}, "search": ["the learned potential PET-MAD, with D3's dispersion, relaxed 32 placings, and has a work of separation of 0.42 J/m² for this one", "Ag₂SO₄ ends, before relaxing and in one cell of its face, in O₂, Ag₂S at 0.9 Å, O₂ at 1.7 Å", "SiSe₂ ends, before relaxing and in one cell of its face, in Se₂, Si₂ at 1.3 Å, Se₂ at 2.6 Å"], "other_endings": [], "bonding": "shortest distance across 2.61 Å (Se–Ag, the film's atom first); contacts within 1.17 times their covalent radii and 0.7 Å of both atoms' shortest: Se–Ag 3.4 per nm² at 2.61 Å", "structure": {"cell_A": [[2.887, 5.078, 0.0], [-8.661, 5.078, 0.0], [0.0, 0.0, 50.4]], "symbols": "O O Ag Ag S O O O O Ag Ag S O O O O Ag Ag S O O O O Ag Ag S O O O O Ag Ag S O O O O Ag Ag S O O O O Ag Ag S O O O O Ag Ag S O O O O Ag Ag S O O O O Ag Ag S O O O O Ag Ag S O O O O Ag Ag S O O Se Se Si Si Se Se Se Se Si Si Se Se Se Se Si Si Se Se Se Se Si Si Se Se Se Se Si Si Se Se Se Se Si Si Se Se", "substrate_atoms": 84, "positions_from_the_learned_potential_A": [[-6.37, 6.73, 7.02], [0.59, 3.42, 7.02], [-1.37, 4.31, 7.94], [-4.39, 5.89, 7.95], [-7.22, 7.62, 7.85], [-6.34, 8.48, 8.71], [0.58, 1.67, 8.72], [-0.85, 4.21, 10.31], [-4.92, 5.94, 10.31], [-5.82, 8.35, 11.09], [0.04, 1.81, 11.1], [-5.77, 5.08, 11.16], [-6.62, 5.95, 12.02], [0.84, 4.21, 12.02], [-0.6, 1.67, 13.46], [-5.17, 8.48, 13.46], [1.44, 4.38, 14.32], [-7.22, 5.78, 14.32], [-4.33, 7.62, 14.32], [-0.6, 3.41, 15.18], [-5.17, 6.75, 15.18], [2.04, 4.21, 16.62], [-7.82, 5.95, 16.62], [-0.0, 3.24, 17.47], [-5.77, 6.92, 17.47], [-2.89, 5.08, 17.47], [-3.73, 5.95, 18.33], [-2.04, 4.21, 18.33], [-6.38, 6.74, 19.81], [0.61, 3.43, 19.82], [-1.43, 4.36, 20.71], [-4.35, 5.78, 20.71], [-7.21, 7.63, 20.67], [-6.34, 8.48, 21.52], [0.6, 1.7, 21.54], [-0.81, 4.32, 23.11], [-4.95, 5.87, 23.1], [-5.94, 8.4, 23.8], [0.16, 1.84, 23.82], [-5.78, 4.9, 23.9], [-6.59, 5.66, 24.87], [0.81, 4.55, 24.9], [-0.6, 6.73, 7.02], [-5.18, 3.42, 7.02], [-7.15, 4.31, 7.94], [1.38, 5.89, 7.95], [-4.33, 2.54, 7.85], [-3.45, 3.41, 8.71], [-2.31, 6.75, 8.72], [-6.63, 4.21, 10.31], [0.85, 5.94, 10.31], [-2.94, 3.27, 11.09], [-2.84, 6.89, 11.1], [-0.0, 5.08, 11.16], [-0.84, 5.95, 12.02], [-4.93, 4.21, 12.02], [-3.49, 6.75, 13.46], [-2.29, 3.41, 13.46], [-4.33, 4.38, 14.32], [-1.44, 5.78, 14.32], [-1.44, 2.54, 14.32], [-3.49, 8.48, 15.18], [-2.29, 1.67, 15.18], [-3.73, 4.21, 16.62], [-2.04, 5.95, 16.62], [-2.89, 8.31, 17.47], [-2.89, 1.84, 17.47], [2.89, 5.08, 17.47], [-0.84, 0.87, 18.33], [-4.93, 9.29, 18.33], [-0.61, 6.71, 19.77], [-5.14, 3.43, 19.76], [-7.17, 4.36, 20.66], [1.43, 5.83, 20.67], [-1.44, 7.61, 20.63], [-3.46, 3.37, 21.48], [-2.31, 6.76, 21.47], [-6.67, 4.15, 22.96], [0.93, 6.02, 22.97], [-2.79, 3.51, 23.89], [-2.97, 6.7, 23.89], [0.02, 5.29, 23.91], [-0.85, 6.28, 24.59], [-4.91, 3.93, 24.61], [-4.52, 4.64, 43.38], [-0.96, 5.98, 43.37], [-4.19, 2.78, 42.12], [-2.74, 5.32, 42.12], [-2.39, 3.43, 40.88], [-3.1, 7.2, 40.88], [1.28, 4.65, 40.43], [-6.74, 6.01, 40.43], [-7.06, 7.87, 39.15], [-8.51, 5.33, 39.16], [-5.29, 8.55, 37.88], [-0.17, 2.11, 37.89], [-4.5, 4.64, 37.51], [-0.96, 6.01, 37.51], [-4.17, 2.79, 36.22], [-2.73, 5.33, 36.24], [-2.4, 3.47, 34.95], [-3.06, 7.19, 34.96], [1.28, 4.64, 34.58], [-6.74, 6.01, 34.58], [-7.06, 7.87, 33.29], [-8.51, 5.33, 33.31], [-5.29, 8.55, 32.02], [-0.17, 2.11, 32.02], [-4.5, 4.64, 31.65], [-0.96, 6.01, 31.64], [-4.18, 2.79, 30.37], [-2.73, 5.32, 30.38], [-2.43, 3.47, 29.09], [-3.04, 7.17, 29.08], [1.15, 4.43, 28.7], [-6.83, 5.74, 28.67], [-7.19, 7.63, 27.46], [-8.62, 5.08, 27.44], [-5.29, 8.21, 26.32], [-0.45, 1.96, 26.35]], "relaxed_positions_A": [[-6.37, 6.73, 7.02], [0.59, 3.42, 7.02], [-1.37, 4.31, 7.94], [-4.39, 5.89, 7.95], [-7.22, 7.62, 7.85], [-6.34, 8.48, 8.71], [0.58, 1.67, 8.72], [-0.85, 4.21, 10.31], [-4.92, 5.94, 10.31], [-5.82, 8.35, 11.09], [0.04, 1.81, 11.1], [-5.77, 5.08, 11.16], [-6.62, 5.95, 12.02], [0.84, 4.21, 12.02], [-0.6, 1.67, 13.46], [-5.17, 8.48, 13.46], [1.44, 4.38, 14.32], [-7.22, 5.78, 14.32], [-4.33, 7.62, 14.32], [-0.6, 3.41, 15.18], [-5.17, 6.75, 15.18], [2.04, 4.21, 16.62], [-7.82, 5.95, 16.62], [0.0, 3.24, 17.47], [-5.77, 6.92, 17.47], [-2.89, 5.08, 17.47], [-3.73, 5.95, 18.33], [-2.04, 4.21, 18.33], [-6.38, 6.75, 19.81], [0.61, 3.42, 19.81], [-1.43, 4.39, 20.69], [-4.34, 5.76, 20.69], [-7.21, 7.63, 20.67], [-6.35, 8.49, 21.52], [0.6, 1.7, 21.54], [-0.83, 4.32, 23.08], [-4.93, 5.87, 23.07], [-5.92, 8.4, 23.78], [0.15, 1.81, 23.8], [-5.77, 4.91, 23.86], [-6.59, 5.67, 24.82], [0.82, 4.53, 24.85], [-0.6, 6.73, 7.02], [-5.18, 3.42, 7.02], [-7.15, 4.31, 7.94], [1.38, 5.89, 7.95], [-4.33, 2.54, 7.85], [-3.45, 3.41, 8.71], [-2.31, 6.75, 8.72], [-6.63, 4.21, 10.31], [0.85, 5.94, 10.31], [-2.94, 3.27, 11.09], [-2.84, 6.89, 11.1], [-0.0, 5.08, 11.16], [-0.84, 5.95, 12.02], [-4.93, 4.21, 12.02], [-3.49, 6.75, 13.46], [-2.29, 3.41, 13.46], [-4.33, 4.38, 14.32], [-1.44, 5.78, 14.32], [-1.44, 2.54, 14.32], [-3.49, 8.48, 15.18], [-2.29, 1.67, 15.18], [-3.73, 4.21, 16.62], [-2.04, 5.95, 16.62], [-2.89, 8.31, 17.47], [-2.89, 1.84, 17.47], [2.89, 5.08, 17.47], [-0.84, 0.87, 18.33], [-4.93, 9.29, 18.33], [-0.61, 6.72, 19.76], [-5.15, 3.42, 19.76], [-7.18, 4.38, 20.63], [1.44, 5.8, 20.64], [-1.44, 7.61, 20.62], [-3.46, 3.39, 21.48], [-2.31, 6.76, 21.47], [-6.65, 4.16, 22.92], [0.91, 6.01, 22.92], [-2.79, 3.49, 23.88], [-2.97, 6.72, 23.87], [0.02, 5.29, 23.87], [-0.84, 6.28, 24.57], [-4.91, 3.94, 24.58], [-4.52, 4.63, 43.37], [-0.97, 5.97, 43.36], [-4.19, 2.76, 42.11], [-2.75, 5.3, 42.11], [-2.4, 3.42, 40.87], [-3.1, 7.19, 40.87], [1.27, 4.63, 40.42], [-6.74, 5.99, 40.42], [-7.07, 7.85, 39.14], [-8.52, 5.32, 39.15], [-5.3, 8.54, 37.87], [-0.18, 2.1, 37.88], [-4.51, 4.63, 37.5], [-0.97, 6.0, 37.5], [-4.18, 2.78, 36.21], [-2.74, 5.32, 36.23], [-2.41, 3.46, 34.94], [-3.07, 7.18, 34.94], [1.27, 4.63, 34.57], [-6.74, 6.0, 34.56], [-7.07, 7.85, 33.28], [-8.52, 5.32, 33.3], [-5.3, 8.54, 32.01], [-0.18, 2.1, 32.01], [-4.51, 4.63, 31.64], [-0.97, 6.0, 31.63], [-4.19, 2.78, 30.35], [-2.74, 5.31, 30.36], [-2.43, 3.46, 29.07], [-3.06, 7.16, 29.07], [1.15, 4.43, 28.69], [-6.83, 5.75, 28.67], [-7.19, 7.63, 27.44], [-8.62, 5.09, 27.43], [-5.28, 8.21, 26.31], [-0.45, 1.97, 26.34]], "largest_force_eV_per_A": 0.032}, "notes_on_the_results": {"warnings": ["The slab of Ag₂SO₄ carries a field, by which its levels are put 0.12 eV higher at the interface than in its middle. The values are less sure for that."]}, "run_times": ["structure search with the learned potential PET-MAD and D3 (120 atoms): 666 s on 16 vCPUs (AMD EPYC).", "r²SCAN+rVV10 potentials and edges of a bulk crystal in our DFT code, 2 runs (6 to 14 atoms): 6 to 7 s each on 16 vCPUs (AMD EPYC).", "HSE06 band edges of a bulk crystal in our DFT code, 2 runs (6 to 14 atoms): 11 to 24 s each on 16 vCPUs (AMD EPYC).", "r²SCAN+rVV10 relaxation of a slab in our DFT code, 3 runs (36 to 120 atoms): 30 to 147 s each on 16 vCPUs (Intel Xeon).", "r²SCAN+rVV10 single point of a slab in our DFT code, 3 runs (36 to 120 atoms): 17 to 122 s each on 16 vCPUs (Intel Xeon)."]}